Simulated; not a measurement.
{"series": "Adsorption of NHx on θ-TaN(0001), with a full layer of NH in the places of the next N, beyond DFT", "what_changes": "the number of H", "about": "These values are gathered from the members' own records, and the series may have further members that aren't given here. A pair of members is compared in the methods that have both. The methods disagree on it if two put it in opposite orders, each by more than any stated margin, and it's otherwise too close to tell if one is within that margin. Signs are counted likewise. A percentage is null where the mean size is within the margin. Agreement between methods doesn't show that they're right.", "quantities": [{"quantity": "adsorption energy, in eV", "methods_and_checks": ["Plane-wave PAW DFT, with one adsorbate in a periodic slab's cell. A learned potential proposed the poses, r²SCAN+rVV10 relaxed the best, and the other functionals took its lowest structure, which they relaxed again on metals and left as it was elsewhere, so another form may be lower in them. Each value is for the lowest structure found in which the adsorbate stays whole, counted from the clean slab and the free adsorbate, and is negative for binding. A member that reacted in every start, or in effect in its lowest structure, is missing. Reactions weren't searched for and no barrier was calculated, so a member with no remark on a lower product may be only metastable too. Members can also differ in their cell, as each one's coverage shows, and unlike surfaces in their slab's thickness and in how fully they're ended. The methods beyond DFT are single points on r²SCAN+rVV10's structures. The RPA takes the whole slab and PBEsol's orbitals, and rSE adds renormalised single excitations. A CCSD(T)-corrected value is RPA+rSE's on the slab, or failing that r²SCAN+rVV10's, plus CCSD(T)'s difference from it on a capped cluster."], "members": [{"member": "N", "note": "1.1 per nm²; N bonded to the surface's Ta at 2.09 Å, with 2 Ta–N bonds of the slab opened; in r²SCAN+rVV10 its class is unchecked against measurements; in RPA its class is unchecked against measurements", "RPA": -3.14, "r²SCAN+rVV10": -3.42, "rev-vdW-DF2": -3.83, "vdW-DF2": -3.43, "RPBE": -3.38}, {"member": "NH2", "note": "1.1 per nm²; N bonded to the surface's N at 1.42 Å, hydrogen-bonded, with 1 N–H bond of the slab opened; the search also met a lower product of a reaction, at -1.83 eV in r²SCAN+rVV10; in r²SCAN+rVV10 its class is unchecked against measurements; its own record has a doubt; in RPA its class is unchecked against measurements", "RPA": -0.9, "r²SCAN+rVV10": -1.03, "rev-vdW-DF2": -1.15, "vdW-DF2": -0.5, "RPBE": -0.48}, {"member": "NH3", "note": "1.1 per nm²; hydrogen-bonded; in r²SCAN+rVV10 its class is unchecked against measurements; in RPA its class is unchecked against measurements", "RPA": -0.15, "r²SCAN+rVV10": -0.23, "rev-vdW-DF2": -0.19, "vdW-DF2": -0.2}], "agreement": {"margin": 0.05, "all methods": {"on_each_member's_sign": {"agree": 3, "disagree": 0}, "on_each_pair's_order": {"agree": 3, "disagree": 0}}, "r²SCAN+rVV10 against RPA": {"on_each_member's_sign": {"agree": 3, "disagree": 0}, "on_each_pair's_order": {"agree": 3, "disagree": 0}, "mean_difference": -0.163, "mean_absolute_difference_as_percent_of_the_mean_size": 11.7, "mean_absolute_difference_in_changes_between_members_as_percent_of_their_mean_size": 6.7}, "rev-vdW-DF2 against RPA": {"on_each_member's_sign": {"agree": 3, "disagree": 0}, "on_each_pair's_order": {"agree": 3, "disagree": 0}, "mean_difference": -0.327, "mean_absolute_difference_as_percent_of_the_mean_size": 23.4, "mean_absolute_difference_in_changes_between_members_as_percent_of_their_mean_size": 21.7}, "vdW-DF2 against RPA": {"on_each_member's_sign": {"agree": 3, "disagree": 0}, "on_each_pair's_order": {"agree": 3, "disagree": 0}, "mean_difference": 0.02, "mean_absolute_difference_as_percent_of_the_mean_size": 17.7, "mean_absolute_difference_in_changes_between_members_as_percent_of_their_mean_size": 23.1}, "RPBE against RPA": {"on_each_member's_sign": {"agree": 2, "disagree": 0}, "on_each_pair's_order": {"agree": 1, "disagree": 0}, "mean_difference": 0.09, "mean_absolute_difference_as_percent_of_the_mean_size": 16.3, "mean_absolute_difference_in_changes_between_members_as_percent_of_their_mean_size": 29.5}}}]}